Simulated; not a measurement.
{"material": "amorphous Ge₁₃Si₁₃As₇Se₆₇", "family": "chalcogenide glasses", "design": {"Ge": 13, "As": 7, "Sb": 0, "Si": 13, "Ga": 0, "chalcogens": {"Se": 100}}, "nominal_atomic_percent": {"Ge": 13, "Si": 13, "As": 7, "Se": 67.0}, "method": "One small cell of this glass, which a learned potential quenched from the melt. r²SCAN-D3 in the DFT code relaxed the atoms without spin, in a cell whose volume the potential had set, and HSE06 was run on the result. A gap lies between a cell's highest filled and lowest empty levels at Γ. The gap without tail states leaves about four orbitals per hundred atoms out of each band. The formation energy is from the elements' crystals, with no correction. The quench is many orders of magnitude faster than any real melt's, and the glass has no hydrogen or pores, so a deposited film may be denser or lighter. This composition may crystallise or unmix when it is really melted. In tests r²SCAN-D3 lowered the potential's resting cells by 20 to 75 meV/atom, so the potential's structures are approximate.", "check_against_measurements": "None of these values has been checked against measurements.", "atoms_in_the_cell": {"As": 6, "Ge": 10, "Se": 53, "Si": 10}, "shows_crystalline_order": false, "formation_energy_ev_per_atom": -0.236, "r2scan_gap_ev": 1.23, "r2scan_gap_without_tail_states_ev": 1.878, "hse06_gap_ev": 1.693, "hse06_gap_without_tail_states_ev": 2.483, "relaxation": {"converged": true, "steps": 13, "energy_change_ev": -1.407, "largest_force_left_ev_per_angstrom": 0.052}, "structure_from_the_learned_potential": {"cubic_cell_side_angstrom": 13.772, "positions_angstrom": {"As": [[12.239, 2.859, 5.822], [9.988, 1.103, 12.909], [7.768, 0.768, 0.257], [3.44, 12.19, 3.36], [13.139, 4.073, 0.392], [5.241, 3.467, 0.352]], "Ge": [[0.74, 10.112, 8.187], [12.418, 8.363, 10.419], [6.273, 10.379, 8.691], [2.012, 2.261, 2.062], [3.311, 11.825, 10.388], [4.082, 6.692, 0.132], [6.494, 0.045, 4.533], [7.547, 2.263, 7.206], [8.83, 9.769, 10.44], [1.572, 3.307, 5.545]], "Se": [[13.525, 4.523, 4.625], [5.346, 11.741, 1.88], [8.316, 7.392, 7.231], [4.277, 6.248, 2.462], [13.595, 2.122, 12.757], [0.36, 1.42, 6.307], [8.071, 0.128, 6.297], [4.132, 4.787, 12.487], [0.684, 12.374, 0.223], [3.066, 9.85, 3.913], [1.523, 4.464, 1.352], [0.781, 8.371, 6.541], [8.601, 2.207, 9.342], [1.894, 13.718, 10.74], [9.635, 11.21, 12.184], [10.834, 7.649, 4.289], [6.776, 2.477, 12.609], [3.48, 1.188, 0.437], [10.016, 7.727, 10.529], [12.256, 3.807, 8.053], [11.377, 5.901, 7.513], [8.675, 3.897, 5.897], [6.351, 2.119, 3.322], [2.309, 4.584, 7.447], [5.355, 5.702, 5.53], [8.725, 4.539, 9.728], [9.758, 8.259, 0.697], [4.089, 11.721, 12.635], [13.232, 10.756, 3.818], [5.16, 2.329, 7.434], [5.176, 9.11, 6.978], [9.428, 13.315, 11.115], [3.295, 2.644, 4.05], [0.006, 1.146, 2.668], [5.279, 5.868, 9.058], [13.541, 5.646, 12.354], [7.311, 12.127, 3.084], [8.583, 10.887, 8.358], [11.119, 13.404, 0.643], [6.512, 9.242, 10.752], [10.864, 10.126, 1.584], [7.222, 8.68, 3.431], [1.409, 11.86, 6.729], [2.429, 8.282, 13.304], [13.594, 7.234, 2.059], [8.098, 5.522, 2.45], [8.429, 2.044, 2.2], [4.451, 12.963, 5.391], [12.353, 10.45, 9.075], [6.187, 7.757, 13.681], [2.313, 9.7, 9.92], [5.021, 12.426, 8.855], [12.923, 9.297, 12.646]], "Si": [[1.201, 10.162, 5.198], [6.385, 7.032, 2.065], [9.153, 5.296, 7.614], [9.102, 7.551, 2.781], [13.224, 0.514, 0.554], [4.59, 4.543, 7.332], [0.256, 7.535, 13.555], [2.463, 13.29, 12.914], [12.24, 8.888, 2.924], [6.072, 7.022, 7.261]]}}, "structure_relaxed_by_dft": {"cubic_cell_side_angstrom": 13.772, "positions_angstrom": {"As": [[12.082, 3.063, 5.988], [9.8, 1.058, 13.057], [7.659, 0.141, 0.208], [3.469, 11.941, 3.428], [13.06, 4.058, 0.57], [5.245, 2.821, 0.005]], "Ge": [[0.824, 10.295, 8.296], [12.561, 8.272, 10.226], [6.4, 10.747, 8.76], [1.918, 2.34, 2.338], [3.519, 12.204, 10.456], [4.15, 6.088, 13.538], [6.426, 13.662, 4.688], [7.383, 2.514, 7.215], [8.925, 9.971, 10.445], [1.406, 3.415, 5.744]], "Se": [[13.442, 4.604, 4.682], [5.51, 11.648, 2.145], [8.202, 7.669, 7.282], [4.574, 5.592, 2.071], [13.41, 2.171, 12.818], [0.144, 1.553, 6.48], [7.912, 0.311, 6.489], [4.036, 4.049, 12.192], [0.622, 12.473, 0.067], [3.033, 9.638, 4.072], [1.539, 4.425, 1.368], [1.006, 8.342, 6.907], [8.518, 2.446, 9.286], [2.281, 0.457, 10.89], [10.087, 11.301, 12.048], [10.827, 7.376, 4.037], [6.439, 1.477, 12.296], [3.481, 0.984, 0.97], [10.08, 7.963, 10.56], [12.177, 4.136, 8.148], [11.273, 6.156, 7.426], [8.48, 4.166, 5.924], [6.15, 1.808, 3.284], [2.156, 4.685, 7.623], [5.084, 6.198, 5.569], [8.484, 4.766, 9.689], [10.098, 8.056, 0.454], [4.107, 11.85, 12.769], [12.979, 10.459, 4.22], [5.02, 2.742, 7.418], [5.25, 9.632, 6.992], [9.974, 13.455, 11.114], [3.187, 2.736, 4.311], [13.67, 1.201, 2.741], [5.049, 6.323, 9.054], [13.141, 5.595, 12.508], [7.332, 11.771, 3.6], [8.708, 11.195, 8.405], [11.026, 13.59, 0.968], [6.566, 9.566, 10.792], [10.975, 10.005, 1.453], [7.225, 8.216, 2.988], [1.288, 11.902, 6.611], [2.547, 7.709, 12.906], [0.216, 7.49, 2.03], [8.487, 5.203, 1.809], [8.091, 1.687, 1.992], [4.313, 12.924, 5.46], [12.5, 10.581, 9.254], [6.283, 7.087, 13.157], [2.53, 10.116, 9.986], [5.287, 12.854, 9.046], [13.257, 9.27, 12.466]], "Si": [[1.17, 9.992, 5.34], [6.613, 6.523, 1.572], [9.063, 5.585, 7.625], [9.241, 7.279, 2.413], [13.162, 0.546, 0.609], [4.398, 4.953, 7.35], [0.294, 7.481, 13.484], [2.507, 13.443, 13.02], [12.259, 8.774, 2.854], [5.936, 7.472, 7.276]]}}, "run_times": ["a learned potential's quench at 0.5 K/ps in LAMMPS, 4 melts to a run, 4 runs (400 atoms): 4,997 to 6,865 s each on 4 vCPUs (AMD EPYC).", "a learned potential's quench of 6 small cells in LAMMPS (79 atoms): 202 s on 4 vCPUs (AMD EPYC).", "r²SCAN-D3 relaxation, 6 runs (79 to 83 atoms): 117 to 340 s each on 16 vCPUs (AMD EPYC, Intel Xeon).", "r²SCAN-D3 single point, 6 runs (79 to 83 atoms): 11 to 34 s each on 16 vCPUs (AMD EPYC, Intel Xeon).", "HSE06 single point, 6 runs (79 to 83 atoms): 31 to 62 s each on 16 vCPUs (AMD EPYC, Intel Xeon)."]}